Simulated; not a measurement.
{"material": "I-42d AgGaS₂(101) on P2₁3 ZrOS(100)", "family": "junctions of semiconductors and insulators", "design": {"substrate": "ZrOS", "film": "AgGaS2", "fit": 1}, "method": "One abrupt interface between two stoichiometric slabs in vacuum, at 0 K, with the film strained to the substrate. Indices are on the axes of each space group's standard setting. Each crystal was relaxed beforehand in r²SCAN+rVV10 in VASP. The learned potential PET-MAD ranked its faces and endings, and with D3 chose the arrangement, and but for magnetic metals and some other magnets set the film's thinning and inner displacements and each slab's far face, which DFT holds as they are. r²SCAN+rVV10 in our DFT code (PAW, 480 eV, dipole correction) relaxed up to 6 Å on each side of the interface, and the same atoms of each slab alone, for up to three pairs of endings. The values are those of the pair with the highest work of separation less the cost of its two cuts, which is the potential's less what the bare slabs gain in DFT. Band edges are those of the unstrained bulk crystals in HSE06, plus any spin–orbit shift from r²SCAN in VASP, lined up by the atoms' potentials in each slab's middle, and followed to the interface along any field there.", "check_against_measurements": {"summary": "The valence offsets were compared with published measurements on 103 pairs, whatever face was measured, and the conduction offsets on 40, many of them derived from measured gaps. They were 0.91 and 0.93 eV off (root mean square). Half of the valence offsets were within 0.38 eV, but 19 missed by over 1 eV, and the worst by 3.9 eV. Sorted afterwards, those with a face that is said to be made neutral by a partly filled plane, or with a warning of a field, did no better than predicting no change, and those with a gap of over 6 eV were about 1.2 eV off. The work and the dipole are unchecked. About a fifth of the library was added after this comparison: most of its magnets, ordered alloys and semimetals, every crystal of over 24 atoms, and those with Pr, Nd or a noble gas.", "properties": {"valence offset": {"bar": "missed, with a mean error in a change of 0.92 eV, against a bar of 0.35 and 1.76 for predicting no change", "least_change_taken_as_resolved": "0.95 eV"}, "conduction offset": {"bar": "missed, with a mean error in a change of 0.70 eV, against a bar of 0.35 and 1.42 for predicting no change", "least_change_taken_as_resolved": "0.95 eV"}}}, "known_limit": "Our DFT code often warns that a k-mesh, which is shifted off Γ, lacks the crystal's symmetry. For 107 bulk crystals with that warning, the HSE06 gaps were within 0.1 eV of VASP's. Its effect on the slabs is untested.", "warnings": ["Nothing tests how far the two crystals would react in time, or whether this interface could be grown. Other faces, endings or oxygen contents can give very different values."], "caution": "Some of these results are doubtful; see the notes after them.", "substrate": {"formula": "ZrOS", "space_group": "P2_13", "lattice_lengths_A": [5.708, 5.708, 5.708], "face": "(100)", "cells_in_the_ending": 1, "outer_planes_before_relaxing": "Zr, OS at 0.5 Å, OS at 1.5 Å, Zr at 2.0 Å", "on_the_relaxed_bare_face": "each element's outermost atom lies at a depth of 0.0 Å for O, 0.1 Å for S and 0.2 Å for Zr", "hse06_gap_eV": 3.48, "r2scan_rvv10_gap_without_spin_orbit_coupling_eV": 2.82, "spin_orbit_coupling_included": true, "bare_ionisation_energy_eV": 5.62, "bare_electron_affinity_eV": 2.14}, "film": {"formula": "AgGaS2", "space_group": "I-42d", "lattice_lengths_A": [5.735, 5.735, 10.313], "face": "(101)", "cells_in_the_ending": 1, "outer_planes_before_relaxing": "Ag, S at 0.6 Å, Ag at 1.3 Å, S at 2.1 Å", "on_the_relaxed_bare_face": "each element's outermost atom lies at a depth of 0.0 Å for S, 0.4 Å for Ag and 2.1 Å for Ga", "note": "The lattice lengths are the unstrained crystal's, and the bare levels the strained film's.", "hse06_gap_eV": 2.27, "r2scan_rvv10_gap_without_spin_orbit_coupling_eV": 1.56, "spin_orbit_coupling_included": true, "bare_ionisation_energy_eV": 6.18, "bare_electron_affinity_eV": 3.91}, "fit": "2 cells of AgGaS₂(101) on 2 of ZrOS(100), with [010] along [010], in 65.2 Å² and 164 atoms; the film is strained by −0.5% and −3.3% in the plane and +1.9% along its normal", "values": {"valence_offset_eV": 0.53, "conduction_offset_eV": -0.68, "work_of_separation_J_per_m2": 1.37, "shortest_distance_across_A": 2.32, "interface_dipole_eV": 1.09, "alignment": "straddling (type I), with the lower conduction edge in AgGaS₂ and the higher valence edge in AgGaS₂"}, "standard_errors": {}, "definitions": {"valence_offset_eV": "The film's valence edge less the substrate's.", "conduction_offset_eV": "The film's conduction edge less the substrate's.", "work_of_separation_J_per_m2": "The energy to part the interface into two relaxed slabs, with the film still strained.", "shortest_distance_across_A": "The shortest distance between an atom of the substrate and one of the film.", "interface_dipole_eV": "How far joining raises the film's levels against the substrate's, from where a common vacuum level puts them."}, "search": ["the learned potential PET-MAD, with D3's dispersion, relaxed 120 placings of 6 pairs of endings, and has a work of separation of 1.37 J/m² for this one", "ZrOS ends, before relaxing and in one cell of its face, in Zr, OS at 0.5 Å, OS at 1.5 Å, Zr at 2.0 Å", "AgGaS₂ ends, before relaxing and in one cell of its face, in Ag, S at 0.6 Å, Ag at 1.3 Å, S at 2.1 Å"], "other_endings": ["in the same DFT with AgGaS₂ ending in S, Ga at 0.4 Å, S at 1.1 Å, Ga at 1.7 Å, which ranks 0.04 J/m² behind: valence offset +0.57 eV, conduction offset −0.64 eV, dipole +1.46 eV and work of separation 1.32 J/m², with a bare ionisation energy of 6.51 eV for AgGaS₂ and Ga–O nearest across (its joined cell's furthest atom, of S, moved 0.79 Å)", "in the same DFT with ZrOS ending in OS, Zr at 0.5 Å, Zr at 1.4 Å, OS at 1.9 Å, which ranks 0.17 J/m² behind: valence offset +0.69 eV, conduction offset −0.52 eV, dipole −0.03 eV and work of separation 1.09 J/m², with a bare ionisation energy of 6.91 eV for ZrOS and Ag–O nearest across (its joined cell's furthest atom, of Ag, moved 0.69 Å)"], "bonding": "shortest distance across 2.32 Å (Ag–O, the film's atom first); contacts within 1.17 times their covalent radii and 0.7 Å of both atoms' shortest: Ag–O 1.5 per nm² at 2.32 Å, S–Zr 3.1 per nm² at 2.45–2.63 Å, Ag–S 6.1 per nm² at 2.47–2.71 Å", "structure": {"cell_A": [[5.708, 0.0, 0.0], [0.0, 11.416, 0.0], [0.0, 0.0, 57.6]], "symbols": "Zr O S S O Zr Zr O S S O Zr Zr O S S O Zr Zr O S S O Zr Zr O S S O Zr Zr O S S O Zr Zr O S S O Zr Zr O S S O Zr Zr O S S O Zr Zr O S S O Zr Zr O S S O Zr Zr O S S O Zr Zr O S S O Zr Zr O S S O Zr S Ga S Ga S Ag S Ag S Ga S Ga S Ag S Ag S Ga S Ga S Ag S Ag S Ga S Ga S Ag S Ag S Ga S Ga S Ag S Ag S Ga S Ga S Ag S Ag S Ga S Ga S Ag S Ag S Ga S Ga S Ag S Ag S Ga S Ga S Ag S Ag S Ga S Ga S Ag S Ag", "substrate_atoms": 84, "positions_from_the_learned_potential_A": [[4.85, 1.41, 6.78], [0.84, 0.58, 6.61], [3.43, 5.13, 6.71], [0.43, 3.29, 7.72], [3.29, 2.33, 7.76], [1.88, 0.96, 8.25], [3.89, 3.85, 9.02], [2.34, 5.13, 9.55], [5.21, 0.5, 9.47], [2.39, 2.36, 10.57], [5.17, 3.42, 10.62], [1.05, 4.66, 11.09], [4.69, 1.83, 11.88], [0.54, 0.54, 12.36], [3.33, 5.24, 12.43], [0.47, 3.33, 13.37], [3.39, 2.31, 13.44], [1.83, 1.02, 13.92], [3.88, 3.88, 14.73], [2.31, 5.17, 15.21], [5.24, 0.47, 15.28], [2.38, 2.38, 16.23], [5.17, 3.39, 16.29], [1.02, 4.69, 16.78], [4.69, 1.83, 17.58], [0.54, 0.54, 18.07], [3.33, 5.24, 18.13], [0.47, 3.33, 19.08], [3.39, 2.31, 19.15], [1.83, 1.02, 19.63], [3.89, 3.87, 20.44], [2.32, 5.16, 20.91], [5.25, 0.47, 20.97], [2.36, 2.37, 21.92], [5.17, 3.41, 22.05], [1.03, 4.69, 22.45], [4.73, 1.79, 23.27], [0.51, 0.46, 23.83], [3.25, 5.24, 23.8], [0.56, 3.19, 25.01], [3.47, 2.3, 24.72], [2.04, 1.11, 25.12], [4.85, 7.12, 6.78], [0.84, 6.28, 6.61], [3.43, 10.84, 6.71], [0.43, 9.0, 7.72], [3.29, 8.04, 7.76], [1.88, 6.67, 8.25], [3.89, 9.56, 9.02], [2.34, 10.84, 9.55], [5.21, 6.21, 9.47], [2.39, 8.07, 10.57], [5.17, 9.12, 10.62], [1.05, 10.37, 11.09], [4.69, 7.54, 11.88], [0.54, 6.25, 12.36], [3.33, 10.94, 12.43], [0.47, 9.03, 13.37], [3.39, 8.02, 13.44], [1.83, 6.73, 13.92], [3.88, 9.58, 14.73], [2.31, 10.88, 15.21], [5.24, 6.18, 15.28], [2.38, 8.09, 16.23], [5.17, 9.1, 16.29], [1.02, 10.39, 16.78], [4.69, 7.54, 17.58], [0.54, 6.25, 18.07], [3.33, 10.94, 18.13], [0.47, 9.03, 19.08], [3.39, 8.02, 19.15], [1.83, 6.73, 19.63], [3.89, 9.58, 20.44], [2.3, 10.84, 20.88], [5.24, 6.18, 20.97], [2.38, 8.06, 21.98], [5.19, 9.09, 22.0], [1.04, 10.39, 22.48], [4.66, 7.56, 23.3], [0.4, 6.18, 23.78], [3.33, 10.93, 23.7], [0.58, 9.08, 24.82], [3.58, 7.88, 25.0], [1.85, 6.95, 25.02], [1.2, 5.0, 50.99], [2.2, 3.34, 50.0], [4.06, 7.09, 50.17], [5.39, 5.44, 49.4], [4.09, 3.6, 48.86], [2.73, 7.38, 48.05], [0.84, 5.79, 47.44], [2.6, 4.05, 46.87], [3.97, 7.88, 45.94], [5.41, 6.18, 45.52], [4.15, 4.41, 44.87], [5.41, 2.65, 44.22], [1.12, 6.65, 43.81], [2.62, 4.81, 42.91], [0.88, 3.06, 42.32], [5.47, 7.03, 41.73], [3.97, 5.18, 40.83], [5.41, 3.48, 40.42], [1.3, 7.42, 39.77], [2.55, 5.66, 39.12], [1.12, 3.95, 38.7], [5.47, 7.82, 37.8], [3.73, 6.08, 37.21], [5.47, 4.33, 36.62], [1.12, 8.2, 35.72], [2.56, 6.49, 35.31], [1.3, 4.73, 34.66], [2.55, 2.96, 34.01], [3.97, 6.97, 33.6], [5.47, 5.12, 32.7], [3.73, 3.38, 32.11], [2.73, 7.46, 31.45], [1.22, 5.53, 30.73], [2.59, 3.82, 30.17], [4.28, 7.75, 29.48], [5.55, 5.92, 28.98], [4.15, 4.2, 28.52], [2.3, 8.11, 28.02], [1.28, 6.0, 27.22], [3.63, 4.37, 26.08], [4.06, 10.71, 50.99], [5.06, 9.05, 50.0], [1.21, 1.38, 50.17], [2.54, 11.15, 49.4], [1.23, 9.31, 48.86], [5.59, 1.67, 48.05], [3.7, 0.08, 47.44], [5.45, 9.76, 46.87], [1.12, 2.17, 45.94], [2.56, 0.47, 45.52], [1.3, 10.12, 44.87], [2.55, 8.35, 44.22], [3.97, 0.94, 43.81], [5.47, 10.51, 42.91], [3.73, 8.77, 42.32], [2.62, 1.32, 41.73], [1.12, 10.89, 40.83], [2.56, 9.19, 40.42], [4.15, 1.72, 39.77], [5.41, 11.36, 39.12], [3.97, 9.66, 38.7], [2.62, 2.11, 37.8], [0.88, 0.37, 37.21], [2.62, 10.04, 36.62], [3.97, 2.49, 35.72], [5.41, 0.79, 35.31], [4.15, 10.44, 34.66], [5.41, 8.67, 34.01], [1.12, 1.26, 33.6], [2.62, 10.83, 32.7], [0.88, 9.09, 32.11], [5.57, 1.75, 31.47], [4.01, 11.25, 30.73], [5.44, 9.58, 30.19], [1.29, 2.1, 29.45], [2.57, 0.26, 29.04], [1.01, 10.15, 28.44], [5.61, 2.3, 27.29], [3.68, 0.56, 27.14], [4.07, 9.84, 26.04]], "relaxed_positions_A": [[4.85, 1.41, 6.78], [0.84, 0.58, 6.61], [3.43, 5.13, 6.71], [0.43, 3.29, 7.72], [3.29, 2.33, 7.76], [1.88, 0.96, 8.25], [3.89, 3.85, 9.02], [2.34, 5.13, 9.55], [5.21, 0.5, 9.47], [2.39, 2.36, 10.57], [5.17, 3.42, 10.62], [1.05, 4.66, 11.09], [4.69, 1.83, 11.88], [0.54, 0.54, 12.36], [3.33, 5.24, 12.43], [0.47, 3.33, 13.37], [3.39, 2.31, 13.44], [1.83, 1.02, 13.92], [3.88, 3.88, 14.73], [2.31, 5.17, 15.21], [5.24, 0.47, 15.28], [2.38, 2.38, 16.23], [5.17, 3.39, 16.29], [1.02, 4.69, 16.78], [4.69, 1.83, 17.58], [0.54, 0.54, 18.07], [3.33, 5.24, 18.13], [0.47, 3.33, 19.08], [3.39, 2.31, 19.15], [1.83, 1.02, 19.63], [3.88, 3.87, 20.44], [2.31, 5.16, 20.91], [5.24, 0.47, 20.96], [2.36, 2.37, 21.92], [5.17, 3.41, 22.05], [1.03, 4.69, 22.46], [4.75, 1.78, 23.27], [0.54, 0.47, 23.81], [3.25, 5.23, 23.82], [0.57, 3.18, 25.0], [3.49, 2.3, 24.72], [2.07, 1.11, 25.12], [4.85, 7.12, 6.78], [0.84, 6.28, 6.61], [3.43, 10.84, 6.71], [0.43, 9.0, 7.72], [3.29, 8.04, 7.76], [1.88, 6.67, 8.25], [3.89, 9.56, 9.02], [2.34, 10.84, 9.55], [5.21, 6.21, 9.47], [2.39, 8.07, 10.57], [5.17, 9.12, 10.62], [1.05, 10.37, 11.09], [4.69, 7.54, 11.88], [0.54, 6.25, 12.36], [3.33, 10.94, 12.43], [0.47, 9.03, 13.37], [3.39, 8.02, 13.44], [1.83, 6.73, 13.92], [3.88, 9.58, 14.73], [2.31, 10.88, 15.21], [5.24, 6.18, 15.28], [2.38, 8.09, 16.23], [5.17, 9.1, 16.29], [1.02, 10.39, 16.78], [4.69, 7.54, 17.58], [0.54, 6.25, 18.07], [3.33, 10.94, 18.13], [0.47, 9.03, 19.08], [3.39, 8.02, 19.15], [1.83, 6.73, 19.63], [3.89, 9.58, 20.44], [2.3, 10.84, 20.88], [5.23, 6.17, 20.97], [2.37, 8.06, 21.97], [5.18, 9.09, 22.01], [1.04, 10.39, 22.48], [4.66, 7.56, 23.32], [0.41, 6.19, 23.78], [3.34, 10.92, 23.69], [0.59, 9.08, 24.82], [3.56, 7.88, 24.99], [1.84, 6.93, 25.05], [1.18, 5.01, 51.02], [2.18, 3.35, 50.03], [4.04, 7.1, 50.2], [5.37, 5.45, 49.43], [4.07, 3.61, 48.89], [2.71, 7.39, 48.08], [0.82, 5.8, 47.47], [2.57, 4.06, 46.9], [3.95, 7.89, 45.97], [5.39, 6.19, 45.55], [4.13, 4.42, 44.9], [5.39, 2.65, 44.25], [1.1, 6.66, 43.84], [2.6, 4.82, 42.94], [0.86, 3.07, 42.35], [5.45, 7.04, 41.76], [3.95, 5.19, 40.86], [5.39, 3.49, 40.45], [1.28, 7.43, 39.8], [2.53, 5.67, 39.15], [1.1, 3.96, 38.73], [5.45, 7.83, 37.83], [3.71, 6.09, 37.24], [5.45, 4.34, 36.65], [1.1, 8.21, 35.75], [2.53, 6.5, 35.34], [1.28, 4.74, 34.69], [2.53, 2.97, 34.04], [3.95, 6.98, 33.63], [5.45, 5.13, 32.73], [3.71, 3.39, 32.14], [2.72, 7.47, 31.48], [1.19, 5.55, 30.75], [2.57, 3.84, 30.2], [4.27, 7.77, 29.5], [5.52, 5.94, 29.01], [4.12, 4.22, 28.55], [2.33, 8.17, 28.03], [1.26, 6.06, 27.27], [3.6, 4.39, 26.11], [4.03, 10.72, 51.02], [5.03, 9.06, 50.03], [1.18, 1.39, 50.2], [2.51, 11.16, 49.43], [1.21, 9.32, 48.89], [5.56, 1.68, 48.08], [3.68, 0.09, 47.47], [5.43, 9.77, 46.9], [1.1, 2.18, 45.97], [2.53, 0.48, 45.55], [1.28, 10.13, 44.9], [2.53, 8.36, 44.25], [3.95, 0.95, 43.84], [5.45, 10.52, 42.94], [3.71, 8.78, 42.35], [2.59, 1.33, 41.76], [1.1, 10.9, 40.86], [2.53, 9.2, 40.45], [4.13, 1.73, 39.8], [5.39, 11.37, 39.15], [3.95, 9.67, 38.73], [2.6, 2.12, 37.83], [0.86, 0.38, 37.24], [2.59, 10.05, 36.65], [3.95, 2.5, 35.75], [5.39, 0.8, 35.34], [4.13, 10.45, 34.69], [5.39, 8.68, 34.04], [1.1, 1.27, 33.63], [2.6, 10.84, 32.73], [0.86, 9.1, 32.14], [5.55, 1.75, 31.5], [3.98, 11.26, 30.74], [5.42, 9.59, 30.23], [1.27, 2.12, 29.47], [2.54, 0.27, 29.06], [0.98, 10.18, 28.46], [5.62, 2.39, 27.3], [3.66, 0.6, 27.16], [4.1, 9.87, 26.07]], "largest_force_eV_per_A": 0.034}, "notes_on_the_results": {"warnings": ["The joined cell has rearranged, moving an atom of Ag in AgGaS₂ by 1.5 Å, and another search could end elsewhere.", "The crystals have begun to react or mix, and the values include that. These atoms have lost at least half of their shortest bonds to their own crystal, and are bonded to the other: 1 Ag of AgGaS₂ (from S to O)."]}, "run_times": ["structure search with the learned potential PET-MAD and D3 (164 atoms): 635 s on 16 vCPUs (AMD EPYC).", "r²SCAN+rVV10 potentials and edges of a bulk crystal in our DFT code, 2 runs (8 to 12 atoms): 5 to 6 s each on 16 vCPUs (AMD EPYC).", "HSE06 band edges of a bulk crystal in our DFT code, 2 runs (8 to 12 atoms): 11 to 12 s each on 16 vCPUs (AMD EPYC).", "r²SCAN+rVV10 relaxation of a slab in our DFT code, 7 runs (80 to 164 atoms): 96 to 753 s each on 16 vCPUs (Intel Xeon).", "r²SCAN+rVV10 single point of a slab in our DFT code, 7 runs (80 to 164 atoms): 31 to 251 s each on 16 vCPUs (Intel Xeon)."]}